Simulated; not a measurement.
{"property": "nucleation of a metal on a surface: a small cluster, flat against heaped", "metal": "Nb", "atoms": 4, "substrate": "bare WC(0001), ending in W", "series": ["Nb clusters on bare WC(0001), ending in W, by the number of atoms", "Clusters of 4 atoms on bare WC(0001), ending in W, by the metal", "Clusters of 4 Nb atoms, by the substrate"], "slab": "The slab was cut from the bulk crystal, with 7 atomic layers, and W outermost on both sides. The lowest 3 are held at the bulk's places. Its cell has 84 atoms.", "method": "Plane-wave PAW DFT, with a dipole correction, a 3×3 k-mesh and 0.15 eV of Gaussian smearing, from which the energies are extrapolated to none. r²SCAN+rVV10 (cutoff 450 eV) chose the structures. RPBE (420 eV) and PBEsol (420 eV) relaxed those again wherever they give a value, with no wider search. All are on r²SCAN+rVV10's lattice. In the DFT code each final energy had a search for lower electronic states with collinear spins, which doesn't try every magnetic order. There is no spin–orbit, zero-point or thermal term, and no vibrations were calculated. The free atom is in each method's lowest state, which needn't be the real atom's.", "search": "The learned potentials PET-MAD-S v1.6.0 and PET-OMat-S v1.0.0 (with D3) and a third one relaxed 450 random, grown and altered starts, and any that split or came within 4.3 Å of its periodic image was dropped. r²SCAN+rVV10 at 450 eV on a 2×2 k-mesh shifted off Γ began to relax 16 of their low structures, and went on with 5, of which 3 had the full settings. A potential also chose some of the relaxations' steps, but every structure here ends on DFT's own forces (at most 0.06 eV/Å, or 0.08 in the other relaxed methods).", "definitions": "A cluster is heaped if an atom sits on top of others, or stands over 1.2 Å above one and clearly further from the slab, so an upright one counts. Any other is called flat, and can be tilted, puckered or even three-dimensional. Either may be a saddle. One under which a bond of the slab has parted counts apart, as reacted. Reactions, alloying and defects weren't searched for. But for their difference, the energies are of the lower of flat and heaped, and a positive binding is a gain.", "known_errors": "This method missed our own marks against measurements. In r²SCAN+rVV10, dimers' binding on metals had a median error of 47% (0.09 eV; always guessing the measured median gives 34%), too strong in 6 of 14, with the right sign in 10 of 11 changes over 0.1 eV. Lone atoms' binding, nearly all on metals, had a median error of 26% (0.53 eV; always guessing the measured median gives 15%), too strong in 21 of 26, with the right sign in 48 of 62 changes over 0.1 eV. Whether the flat cluster of six is the lower gave the observed wetting in 50 of 59 pairs, and wrongly said 'wets' in 9 and 'does not wet' in 0, while guessing that metals alone are wetted gets 50. No nitride, silica or passivated face was among these. A search of twice the effort from another seed, on 25 random pairs of this sort, ended over 0.1 eV lower for 8 of 129 structures and as much higher for 1 (by at most 1.2 eV, or 11% of that one's binding against free atoms). It found 6 forms that the first hadn't, and missed 3. With a denser mesh (and a metal one layer thicker) or a wider sheet, the binding per atom of 12 clusters of four against free atoms moved by at most 0.09 eV (2%). Heaped less flat moved by at most 0.11 eV (10% of its mean size), but for one case whose new search missed the lowest heap, by 2.0 eV.", "doubts": ["Some of these results are doubtful; see the notes after them."], "energies_eV": {"heaped less flat, for the whole cluster (positive if flat is lower)": {"r²SCAN+rVV10": 0.89, "RPBE": 0.6, "PBEsol": 0.86}, "binding per atom, against lone adatoms": {"r²SCAN+rVV10": 0.37, "RPBE": 0.45, "PBEsol": 0.56}, "binding of the last atom, against a lone adatom": {"r²SCAN+rVV10": 0.54, "RPBE": 0.64, "PBEsol": 0.85}, "energy per atom over the bulk metal": {"r²SCAN+rVV10": 0.6, "RPBE": 0.59, "PBEsol": 0.66}, "binding per atom, against free atoms": {"r²SCAN+rVV10": 6.16, "RPBE": 5.8, "PBEsol": 7.05}, "binding against two clusters, of 2 and 2 atoms": {"r²SCAN+rVV10": 0.69, "RPBE": 0.73, "PBEsol": 0.92}}, "agreement_on_the_sign": {"heaped less flat, for the whole cluster (positive if flat is lower)": "all 3 methods agree", "binding per atom, against lone adatoms": "all 3 methods agree"}, "structures_in_r²SCAN+rVV10": {"surface_cell_ang": [[10.07, 0.0], [-5.04, 8.72]], "flat": {"shape": "planar", "raised_atoms": 0, "distances_between_neighbours_ang": [2.45, 2.47, 2.94, 2.98, 3.14], "each_atom's_nearest_in_the_slab_ang": ["W 2.65, W 2.72, W 3.04", "W 2.61, W 2.66", "W 2.60, W 2.66", "W 2.61, W 2.64"], "heights_over_the_clean_slab's_highest_atom_but_H_ang": [2.22, 2.18, 2.19, 2.2], "largest_move_of_a_slab_atom_but_H_ang": 0.07, "bader_charge_e": 0.64, "atoms'_Hirshfeld_moments_muB": [0.0, 0.0, 0.0, 0.0], "moment_of_the_cell_muB": 0.0, "work_function_eV": 3.23, "binding_within_the_cluster_lifted_off_and_frozen_eV": 9.18, "binding_of_that_frozen_cluster_to_the_slab_eV": 15.46, "distance_to_its_periodic_image_ang": 5.6, "atoms_from_its_middle_ang": ["Nb 1.50 0.48 0.02", "Nb -1.48 -0.50 -0.02", "Nb -1.10 1.94 0.00", "Nb 1.08 -1.93 0.00"], "nearest_slab_atoms_ang": ["W -0.05 2.93 -2.16", "W -0.08 0.05 -2.15", "W 2.47 -1.40 -2.15", "W -0.11 -2.89 -2.15", "W 2.49 1.52 -2.21", "W -2.62 1.46 -2.13", "W -2.64 -1.45 -2.22"]}, "heaped": {"shape": "three-dimensional", "raised_atoms": 1, "distances_between_neighbours_ang": [2.39, 2.39, 2.4, 3.05, 3.05, 3.05], "each_atom's_nearest_in_the_slab_ang": ["W 2.74, W 2.77, W 2.77", "W 4.15", "W 2.74, W 2.77, W 2.77", "W 2.74, W 2.77, W 2.77"], "heights_over_the_clean_slab's_highest_atom_but_H_ang": [2.21, 3.84, 2.21, 2.21], "largest_move_of_a_slab_atom_but_H_ang": 0.04, "bader_charge_e": 0.82, "atoms'_Hirshfeld_moments_muB": [0.0, 0.0, 0.0, 0.0], "moment_of_the_cell_muB": 0.0, "work_function_eV": 3.69, "binding_within_the_cluster_lifted_off_and_frozen_eV": 10.06, "binding_of_that_frozen_cluster_to_the_slab_eV": 13.68, "distance_to_its_periodic_image_ang": 7.6, "atoms_from_its_middle_ang": ["Nb -1.76 0.00 -0.41", "Nb 0.00 0.00 1.22", "Nb 0.88 1.52 -0.41", "Nb 0.88 -1.52 -0.41"], "nearest_slab_atoms_ang": ["W 1.69 -2.92 -2.62", "W -3.38 0.00 -2.62", "W 1.69 2.93 -2.62", "W -0.84 1.45 -2.57", "W -0.84 -1.45 -2.57", "W 1.67 0.00 -2.57"]}}, "lone_adatom": {"binding_against_the_free_atom_eV": {"r²SCAN+rVV10": 5.79, "RPBE": 5.35, "PBEsol": 6.48}, "in_r²SCAN+rVV10": {"each_atom's_nearest_in_the_slab_ang": ["W 2.61, W 2.61, W 2.61"], "heights_over_the_clean_slab's_highest_atom_but_H_ang": [1.98], "largest_move_of_a_slab_atom_but_H_ang": 0.03, "bader_charge_e": 0.43, "atoms'_Hirshfeld_moments_muB": [0.0], "moment_of_the_cell_muB": 0.0, "work_function_eV": 4.1}}, "free_atom's_unpaired_electrons": {"r²SCAN+rVV10": 5.0, "RPBE": 5.0, "PBEsol": 5.0}, "bulk_metal_cohesive_energy_eV": {"r²SCAN+rVV10": 6.76, "RPBE": 6.39, "PBEsol": 7.7}, "clean_slab_in_r²SCAN+rVV10": {"work_function_eV": 5.18}, "other_runs": "Those of the lone adatom, the clean slab and the other references are in this pair's record of two atoms, and each smaller cluster's in its own.", "notes_on_the_results": {"doubts": ["The program questioned the state or energy of the free atom in PBEsol (fractionally_occupied_shell)."]}, "run_times": ["relaxations with a learned potential, and not DFT, 5 runs (88 atoms): 1 to 29 s each on one shared H100.", "search for a cluster's structures on the learned potential PET-MAD-S v1.6.0 (88 atoms): 375 s on 8 vCPUs (AMD EPYC).", "search for a cluster's structures on the learned potential PET-OMat-S v1.0.0 (88 atoms): 293 s on 8 vCPUs (Intel Xeon).", "r²SCAN+rVV10 points of a first look at a cluster, in the DFT code, 10 runs (88 atoms): 10 to 15 s each on one H100.", "r²SCAN+rVV10 points of a first look at a cluster (first steps chosen on PET-MAD-S v1.6.0, corrected to them), in the DFT code, 3 runs (88 atoms): 19 to 26 s each on one H100.", "r²SCAN+rVV10 points of a first look at a cluster (first steps chosen on PET-OMat-S v1.0.0, corrected to them), in the DFT code, 3 runs (88 atoms): 17 to 20 s each on one H100.", "r²SCAN+rVV10 points that relax a cluster (first steps chosen on PET-MAD-S v1.6.0, corrected to them), in the DFT code, 2 runs (88 atoms): 17 to 19 s each on one H100.", "r²SCAN+rVV10 points that relax a cluster, with the search for lower states, in the DFT code (88 atoms): 47 s on one H100.", "r²SCAN+rVV10 points that relax a cluster, with the search for lower states (first steps chosen on PET-OMat-S v1.0.0, corrected to them), in the DFT code (88 atoms): 137 s on one H100.", "r²SCAN+rVV10 points that relax a cluster, with the search for lower states (first steps chosen on PET-MAD-S v1.6.0, corrected to them), in the DFT code (88 atoms): 47 s on one H100.", "RPBE points that relax a cluster, with the search for lower states, in the DFT code (88 atoms): 26 s on one H100.", "PBEsol points that relax a cluster, with the search for lower states, in the DFT code (88 atoms): 23 s on one H100.", "r²SCAN+rVV10 single points of a cluster lifted off its slab, with the search for lower states, in the DFT code, 2 runs (4 atoms): 17 s each on one H100.", "RPBE points that relax a cluster, with the search for lower states (first steps chosen on PET-MAD-S v1.6.0, corrected to them), in the DFT code (88 atoms): 35 s on one H100.", "PBEsol points that relax a cluster, with the search for lower states (first steps chosen on PET-MAD-S v1.6.0, corrected to them), in the DFT code (88 atoms): 31 s on one H100."]}